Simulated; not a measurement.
{"material": "I4/mcm Mo₂B(001) on Pnma La₂TiO₅(100)", "family": "metals on semiconductors and insulators", "design": {"substrate": "La2TiO5", "film": "Mo2B", "fit": 1}, "method": "One abrupt interface between two stoichiometric slabs in vacuum, at 0 K, with the film strained to the substrate. Indices are on the axes of each space group's standard setting. Each crystal was relaxed beforehand in r²SCAN+rVV10 in VASP. The learned potential PET-MAD ranked its faces and endings, and with D3 chose the arrangement, and but for magnetic metals and some other magnets set the film's thinning and inner displacements and each slab's far face, which DFT holds as they are. r²SCAN+rVV10 in our DFT code (PAW, 480 eV, dipole correction) relaxed up to 6 Å on each side of the interface, and the same atoms of each slab alone, for up to three pairs of endings. The values are those of the pair with the highest work of separation less the cost of its two cuts, which is the potential's less what the bare slabs gain in DFT. Band edges are those of the unstrained bulk crystals in HSE06, plus any spin–orbit shift from r²SCAN in VASP, lined up by the atoms' potentials in each slab's middle, and followed to the interface along any field there.", "check_against_measurements": {"summary": "The barriers were compared with published measurements on 249 pairs, whatever face was measured and with a pair's two barriers related by its measured gap, and were 0.45 eV off for electrons and 0.53 for holes (root mean square), with the largest misses on wide gaps. Their differences between two substrates under one metal beat predicting none, though for electrons only narrowly without the gaps of over 5 eV, but those between two metals on one substrate didn't: they were 0.44 eV off against 0.38, though 70% of those measured at 0.2 eV or more had the right sign. The works were compared with those of 62 pairs, mostly from liquid drops on ceramics or glass and then raised by 28% (the median by which the solid metals' calculated surface energies exceed their liquids' measured surface tensions), and were 0.76 J/m² too high on average, most of all on nitrides, SiC and diamond, and their differences were worse than predicting none (1.04 against 0.54 J/m²). The dipole is unchecked. Where two metals' barriers were calculated to differ by 0.65 eV or more, the measured difference was typically a third of that, so a ranking of metals is the calculation's, and may not hold in real contacts. The 25 electron barriers that were calculated at 0.6 eV or less, with 1.5 eV or more for holes, were 0.5 eV too low on average. About a fifth of the library was added after this comparison: most of its magnets, ordered alloys and semimetals, every crystal of over 24 atoms, and those with Pr, Nd or a noble gas. Eleven electron barriers with those metals, seven of them Cr's, were then 0.77 eV off, or 0.43 without Cr on BN, which was 2.2 eV too low. Three more were stopped unfinished.", "properties": {"electron barrier": {"bar": "missed, with an error in a change of substrate of 0.63 eV, against a bar of 0.40 and 1.31 for predicting no change", "least_change_taken_as_resolved": "0.65 eV"}, "hole barrier": {"bar": "missed, with an error in a change of substrate of 0.80 eV, against a bar of 0.40 and 1.71 for predicting no change", "least_change_taken_as_resolved": "0.8 eV"}}, "failed": {"a barrier's change between two metals on one substrate": "an error of 0.44 eV, against a bar of 0.40 and 0.38 for predicting no change", "work of separation": "an error in a change of 1.04 J/m², against a bar of 0.45 and 0.54 for predicting no change"}}, "known_limit": "Against measurements of liquid metals on crystals with a gap, this method's works of separation did worse than predicting no change. They are those of ideal, clean faces, and can be many times the measured ones, above all on diamond, SiC and nitrides.", "warnings": ["Only those faces of La₂TiO₅ that have small cells were tried, so it may have one of lower energy.", "Nothing tests how far the two crystals would react in time, or whether this interface could be grown. Other faces, endings or oxygen contents can give very different values."], "caution": "Some of these results are doubtful; see the notes after them.", "substrate": {"formula": "La2TiO5", "space_group": "Pnma", "lattice_lengths_A": [10.996, 3.919, 11.378], "face": "(100)", "cells_in_the_ending": 1, "outer_planes_before_relaxing": "O, O at 0.5 Å, La at 1.1 Å, La at 1.6 Å (the cut goes through a plane of O₂, and leaves it partly filled, with O)", "on_the_relaxed_bare_face": "each element's outermost atom lies at a depth of 0.0 Å for O, 0.7 Å for La and 1.4 Å for Ti", "hse06_gap_eV": 5.09, "r2scan_rvv10_gap_without_spin_orbit_coupling_eV": 3.82, "spin_orbit_coupling_included": true, "bare_ionisation_energy_eV": 6.55, "bare_electron_affinity_eV": 1.46}, "film": {"formula": "Mo2B", "space_group": "I4/mcm", "lattice_lengths_A": [5.533, 5.533, 4.753], "face": "(001)", "cells_in_the_ending": 1, "outer_planes_before_relaxing": "Mo₄, B₂ at 1.2 Å, Mo₄ at 2.4 Å", "on_the_relaxed_bare_face": "each element's outermost atom lies at a depth of 0.0 Å for Mo and 0.9 Å for B", "note": "The lattice lengths are the unstrained crystal's, and the bare levels the strained film's.", "bare_work_function_eV": 5.03}, "fit": "3 cells of Mo₂B(001) on 2 of La₂TiO₅(100), with [1-10] along [010], in 89.2 Å² and 218 atoms; the film is strained by +0.2% and −3.1% in the plane and +1.4% along its normal", "values": {"electron_barrier_eV": 1.2, "hole_barrier_eV": 3.89, "work_of_separation_J_per_m2": 2.11, "shortest_distance_across_A": 2.03, "interface_dipole_eV": 2.36}, "standard_errors": {}, "definitions": {"electron_barrier_eV": "The substrate's conduction edge less the Fermi level.", "hole_barrier_eV": "The Fermi level less the substrate's valence edge.", "work_of_separation_J_per_m2": "The energy to part the interface into two relaxed slabs, with the film still strained.", "shortest_distance_across_A": "The shortest distance between an atom of the substrate and one of the film.", "interface_dipole_eV": "How far joining raises the film's levels against the substrate's, from where a common vacuum level puts them."}, "search": ["the learned potential PET-MAD, with D3's dispersion, relaxed 30 placings of 3 pairs of endings, and has a work of separation of 2.10 J/m² for this one", "La₂TiO₅ ends, before relaxing and in one cell of its face, in O, O at 0.5 Å, La at 1.1 Å, La at 1.6 Å (the cut goes through a plane of O₂, and leaves it partly filled, with O)", "Mo₂B ends, before relaxing and in one cell of its face, in Mo₄, B₂ at 1.2 Å, Mo₄ at 2.4 Å"], "other_endings": ["in the same DFT with Mo₂B ending in B, Mo₄ at 1.2 Å, B₂ at 2.4 Å (the cut goes through a plane of B₂, and leaves it partly filled, with B), which ranks 0.32 J/m² behind: electron barrier 1.08 eV, hole barrier 4.01 eV, dipole +2.53 eV and work of separation 1.75 J/m², with a bare work function of 5.08 eV for Mo₂B and Mo–O nearest across (its joined cell's furthest atom, of O, moved 2.28 Å; less sure, for a rearranged joined cell and a rearranged bare slab)", "in the same DFT with Mo₂B ending in B₂, Mo₄ at 1.2 Å, B₂ at 2.4 Å, which ranks 0.44 J/m² behind: electron barrier 1.48 eV, hole barrier 3.62 eV, dipole +2.18 eV and work of separation 1.71 J/m², with a bare work function of 5.12 eV for Mo₂B and B–O nearest across (its joined cell's furthest atom, of O, moved 2.31 Å; less sure, for a rearranged joined cell and a rearranged bare slab)"], "bonding": "shortest distance across 2.03 Å (Mo–O, the film's atom first); contacts within 1.17 times their covalent radii and 0.7 Å of both atoms' shortest: Mo–O 12.3 per nm² at 2.03–2.37 Å, Mo–La 2.2 per nm² at 3.21–3.25 Å, Mo–Ti 1.1 per nm² at 3.59 Å", "structure": {"cell_A": [[-7.839, 0.0, 0.0], [-3.919, -11.378, 0.0], [0.0, 0.0, 46.08]], "symbols": "O O La La Ti O O O O O O Ti La La O O O O La La Ti O O O O O O Ti La La O O O O La La Ti O O O O O O Ti La La O O O O La La Ti O O O O O O Ti La La O O O O La La Ti O O O O O O Ti La La O O O O La La Ti O O O O O O Ti La La O O O O La La Ti O O O O O O Ti La La O O O O La La Ti O O O O O O Ti La La O O B B Mo Mo Mo Mo B B Mo Mo Mo Mo B B Mo Mo Mo Mo B B Mo Mo Mo Mo B B Mo Mo Mo Mo B B Mo Mo Mo Mo B B Mo Mo Mo Mo B B Mo Mo Mo Mo B B Mo Mo Mo Mo B B Mo Mo Mo Mo B B Mo Mo Mo Mo B B Mo Mo Mo Mo B B Mo Mo Mo Mo B B Mo Mo Mo Mo B B Mo Mo Mo Mo", "substrate_atoms": 128, "positions_from_the_learned_potential_A": [[-5.69, -4.52, 6.6], [-6.81, -8.72, 6.6], [-6.83, -2.75, 7.3], [-6.82, -6.43, 7.45], [-6.83, -9.72, 8.02], [-4.92, -2.64, 8.6], [-6.84, -0.35, 8.22], [-4.88, -9.86, 8.6], [-6.92, -4.36, 9.07], [-4.91, -6.18, 8.85], [-6.84, -8.21, 9.16], [-4.95, -4.39, 9.44], [-4.89, -0.54, 9.85], [-4.89, -8.11, 10.45], [-4.93, -4.17, 11.18], [-6.85, -1.18, 11.31], [-4.9, -10.21, 11.57], [-6.86, -7.62, 11.88], [-6.86, -3.25, 12.53], [-6.86, -10.68, 12.97], [-6.86, -7.14, 13.6], [-4.9, -3.09, 13.88], [-6.86, -5.3, 13.97], [-4.9, -7.11, 14.09], [-6.86, -1.42, 14.36], [-4.9, -10.99, 14.48], [-6.86, -8.77, 14.57], [-4.9, -1.46, 14.85], [-4.9, -4.99, 15.48], [-4.9, -8.94, 15.92], [-4.9, -1.93, 16.57], [-6.86, -4.53, 16.88], [-4.9, -6.85, 17.07], [-6.86, -9.44, 17.38], [-6.86, -2.44, 18.03], [-6.86, -6.38, 18.47], [-6.86, -9.92, 19.1], [-4.9, -2.6, 19.38], [-6.86, -0.39, 19.47], [-4.9, -9.96, 19.59], [-6.86, -4.27, 19.86], [-4.9, -6.08, 19.98], [-6.86, -8.29, 20.06], [-4.9, -4.23, 20.34], [-4.9, -0.7, 20.98], [-4.9, -8.13, 21.42], [-4.9, -3.76, 22.06], [-6.85, -1.25, 22.37], [-4.89, -10.22, 22.61], [-6.85, -7.36, 22.84], [-6.83, -3.26, 23.55], [-6.89, -10.81, 23.97], [-6.87, -7.08, 24.57], [-4.91, -3.06, 25.02], [-6.84, -5.25, 25.11], [-4.89, -7.05, 25.06], [-6.85, -1.47, 25.58], [-4.9, -11.07, 25.47], [-6.89, -8.78, 25.41], [-5.06, -1.45, 26.22], [-4.87, -4.93, 26.41], [-4.83, -9.0, 26.54], [-4.27, -2.9, 27.74], [-3.08, -7.83, 27.88], [-1.77, -4.52, 6.6], [-10.73, -8.72, 6.6], [-2.91, -2.75, 7.3], [-2.9, -6.43, 7.45], [-10.74, -9.72, 8.02], [-1.0, -2.64, 8.6], [-2.92, -0.35, 8.22], [-8.8, -9.86, 8.6], [-3.0, -4.36, 9.07], [-8.83, -6.18, 8.85], [-2.92, -8.21, 9.16], [-8.87, -4.39, 9.44], [-0.97, -0.54, 9.85], [-8.81, -8.11, 10.45], [-8.85, -4.17, 11.18], [-2.93, -1.18, 11.31], [-8.82, -10.21, 11.57], [-2.94, -7.62, 11.88], [-2.94, -3.25, 12.53], [-10.78, -10.68, 12.97], [-2.94, -7.14, 13.6], [-8.82, -3.09, 13.88], [-2.94, -5.3, 13.97], [-8.82, -7.11, 14.09], [-2.94, -1.42, 14.36], [-8.82, -10.99, 14.48], [-10.78, -8.77, 14.57], [-0.98, -1.46, 14.85], [-8.82, -4.99, 15.48], [-8.82, -8.94, 15.92], [-0.98, -1.93, 16.57], [-2.94, -4.53, 16.88], [-8.82, -6.85, 17.07], [-10.78, -9.44, 17.38], [-2.94, -2.44, 18.03], [-2.94, -6.38, 18.47], [-10.78, -9.92, 19.1], [-0.98, -2.6, 19.38], [-2.94, -0.39, 19.47], [-8.82, -9.96, 19.59], [-2.94, -4.27, 19.86], [-8.82, -6.08, 19.98], [-2.94, -8.29, 20.06], [-8.82, -4.23, 20.34], [-0.98, -0.7, 20.98], [-8.82, -8.13, 21.42], [-8.82, -3.76, 22.06], [-2.95, -1.2, 22.37], [-8.84, -10.22, 22.61], [-2.95, -7.19, 22.76], [-2.96, -3.22, 23.54], [-10.77, -10.9, 23.99], [-2.92, -7.05, 24.5], [-8.8, -3.06, 24.9], [-2.94, -5.23, 25.1], [-8.83, -7.01, 25.0], [-2.91, -1.44, 25.38], [-8.82, -11.09, 25.55], [-10.73, -8.82, 25.19], [-1.17, -1.52, 26.0], [-8.81, -4.92, 26.39], [-8.88, -8.9, 26.71], [-1.51, -2.5, 27.56], [-8.05, -6.8, 27.9], [-5.04, -1.06, 39.48], [-1.12, -1.06, 39.48], [-3.08, -1.66, 38.77], [-7.0, -0.46, 38.77], [-5.67, -2.96, 38.76], [-8.33, -10.54, 38.76], [-1.12, -1.06, 37.6], [-5.04, -1.06, 37.6], [-7.0, -1.65, 36.4], [-3.08, -0.47, 36.4], [-9.58, -10.54, 36.39], [-4.42, -2.96, 36.39], [-5.04, -1.06, 35.19], [-1.12, -1.06, 35.18], [-3.1, -1.67, 33.97], [-6.98, -0.45, 33.98], [-5.69, -2.93, 33.98], [-8.31, -10.57, 33.98], [-1.12, -1.07, 32.87], [-5.03, -1.06, 32.66], [-7.04, -1.66, 31.55], [-3.02, -0.48, 31.54], [-9.59, -10.51, 31.59], [-4.42, -3.01, 31.57], [-5.01, -1.11, 30.51], [-1.09, -1.02, 30.16], [-3.05, -1.59, 29.04], [-6.83, -0.42, 29.2], [-5.68, -2.89, 29.21], [-8.33, -10.72, 29.26], [-8.96, -4.85, 39.48], [-5.04, -4.85, 39.48], [-7.0, -5.45, 38.77], [-3.08, -4.26, 38.77], [-9.59, -6.75, 38.76], [-8.33, -2.96, 38.76], [-5.04, -4.85, 37.6], [-8.96, -4.85, 37.6], [-3.08, -5.45, 36.4], [-7.0, -4.26, 36.4], [-1.74, -2.96, 36.39], [-8.34, -6.75, 36.39], [-8.96, -4.85, 35.19], [-5.04, -4.85, 35.18], [-7.02, -5.47, 33.98], [-3.06, -4.23, 33.98], [-9.61, -6.72, 33.99], [-8.32, -2.98, 33.97], [-5.04, -4.85, 32.89], [-8.97, -4.85, 32.67], [-3.13, -5.44, 31.58], [-6.95, -4.24, 31.61], [-1.74, -2.9, 31.54], [-8.36, -6.79, 31.57], [-8.95, -4.83, 30.5], [-5.07, -4.86, 30.21], [-7.07, -5.37, 29.24], [-3.05, -4.31, 29.28], [-9.67, -6.62, 29.24], [-8.29, -3.0, 29.21], [-5.04, -8.65, 39.48], [-8.96, -8.65, 39.48], [-10.92, -9.24, 38.77], [-7.0, -8.05, 38.77], [-5.67, -10.54, 38.76], [-4.41, -6.75, 38.76], [-8.96, -8.65, 37.6], [-5.04, -8.65, 37.6], [-7.0, -9.24, 36.4], [-3.08, -8.05, 36.4], [-5.66, -6.75, 36.39], [-4.42, -10.54, 36.39], [-5.04, -8.64, 35.19], [-8.96, -8.65, 35.18], [-10.94, -9.27, 33.99], [-6.98, -8.03, 33.99], [-5.69, -10.52, 33.98], [-4.39, -6.77, 33.99], [-8.96, -8.65, 32.88], [-5.04, -8.64, 32.66], [-7.06, -9.26, 31.61], [-3.03, -8.03, 31.61], [-5.7, -6.69, 31.62], [-4.41, -10.6, 31.62], [-5.04, -8.63, 30.63], [-8.94, -8.69, 30.22], [-11.01, -9.3, 29.35], [-6.9, -8.02, 29.29], [-5.66, -10.39, 29.31], [-4.49, -6.84, 29.26]], "relaxed_positions_A": [[-5.69, -4.52, 6.6], [-6.81, -8.72, 6.6], [-6.83, -2.75, 7.3], [-6.82, -6.43, 7.45], [-6.83, -9.72, 8.02], [-4.92, -2.64, 8.6], [-6.84, -0.35, 8.22], [-4.88, -9.86, 8.6], [-6.92, -4.36, 9.07], [-4.91, -6.18, 8.85], [-6.84, -8.21, 9.16], [-4.95, -4.39, 9.44], [-4.89, -0.54, 9.85], [-4.89, -8.11, 10.45], [-4.93, -4.17, 11.18], [-6.85, -1.18, 11.31], [-4.9, -10.21, 11.57], [-6.86, -7.62, 11.88], [-6.86, -3.25, 12.53], [-6.86, -10.68, 12.97], [-6.86, -7.14, 13.6], [-4.9, -3.09, 13.88], [-6.86, -5.3, 13.97], [-4.9, -7.11, 14.09], [-6.86, -1.42, 14.36], [-4.9, -10.99, 14.48], [-6.86, -8.77, 14.57], [-4.9, -1.46, 14.85], [-4.9, -4.99, 15.48], [-4.9, -8.94, 15.92], [-4.9, -1.93, 16.57], [-6.86, -4.53, 16.88], [-4.9, -6.85, 17.07], [-6.86, -9.44, 17.38], [-6.86, -2.44, 18.03], [-6.86, -6.38, 18.47], [-6.86, -9.92, 19.1], [-4.9, -2.6, 19.38], [-6.86, -0.39, 19.47], [-4.9, -9.96, 19.59], [-6.86, -4.27, 19.86], [-4.9, -6.08, 19.98], [-6.86, -8.29, 20.06], [-4.9, -4.23, 20.34], [-4.9, -0.7, 20.98], [-4.9, -8.13, 21.42], [-4.9, -3.76, 22.06], [-6.85, -1.23, 22.36], [-4.9, -10.22, 22.58], [-6.86, -7.36, 22.8], [-6.84, -3.24, 23.56], [-6.89, -10.81, 23.98], [-6.88, -7.07, 24.54], [-4.93, -3.03, 25.03], [-6.85, -5.24, 25.08], [-4.89, -7.04, 25.02], [-6.89, -1.45, 25.54], [-4.91, -11.05, 25.43], [-6.9, -8.76, 25.37], [-5.06, -1.46, 26.23], [-4.88, -4.93, 26.4], [-4.86, -8.99, 26.55], [-4.2, -2.93, 27.76], [-3.04, -7.9, 27.91], [-1.77, -4.52, 6.6], [-10.73, -8.72, 6.6], [-2.91, -2.75, 7.3], [-2.9, -6.43, 7.45], [-10.74, -9.72, 8.02], [-1.0, -2.64, 8.6], [-2.92, -0.35, 8.22], [-8.8, -9.86, 8.6], [-3.0, -4.36, 9.07], [-8.83, -6.18, 8.85], [-2.92, -8.21, 9.16], [-8.87, -4.39, 9.44], [-0.97, -0.54, 9.85], [-8.81, -8.11, 10.45], [-8.85, -4.17, 11.18], [-2.93, -1.18, 11.31], [-8.82, -10.21, 11.57], [-2.94, -7.62, 11.88], [-2.94, -3.25, 12.53], [-10.78, -10.68, 12.97], [-2.94, -7.14, 13.6], [-8.82, -3.09, 13.88], [-2.94, -5.3, 13.97], [-8.82, -7.11, 14.09], [-2.94, -1.42, 14.36], [-8.82, -10.99, 14.48], [-10.78, -8.77, 14.57], [-0.98, -1.46, 14.85], [-8.82, -4.99, 15.48], [-8.82, -8.94, 15.92], [-0.98, -1.93, 16.57], [-2.94, -4.53, 16.88], [-8.82, -6.85, 17.07], [-10.78, -9.44, 17.38], [-2.94, -2.44, 18.03], [-2.94, -6.38, 18.47], [-10.78, -9.92, 19.1], [-0.98, -2.6, 19.38], [-2.94, -0.39, 19.47], [-8.82, -9.96, 19.59], [-2.94, -4.27, 19.86], [-8.82, -6.08, 19.98], [-2.94, -8.29, 20.06], [-8.82, -4.23, 20.34], [-0.98, -0.7, 20.98], [-8.82, -8.13, 21.42], [-8.82, -3.76, 22.06], [-2.95, -1.19, 22.36], [-8.83, -10.22, 22.58], [-2.95, -7.22, 22.73], [-2.96, -3.2, 23.56], [-10.78, -10.88, 23.99], [-2.94, -7.04, 24.47], [-8.8, -3.05, 24.88], [-2.95, -5.22, 25.07], [-8.84, -7.0, 24.96], [-2.89, -1.44, 25.36], [-8.84, -11.1, 25.53], [-10.75, -8.8, 25.18], [-1.13, -1.49, 26.01], [-8.81, -4.9, 26.39], [-8.89, -8.92, 26.66], [-1.47, -2.52, 27.55], [-8.04, -6.86, 27.87], [-5.02, -1.07, 39.5], [-1.1, -1.07, 39.5], [-3.06, -1.67, 38.79], [-6.98, -0.47, 38.79], [-5.65, -2.96, 38.77], [-8.31, -10.55, 38.77], [-1.1, -1.07, 37.62], [-5.02, -1.07, 37.62], [-6.98, -1.66, 36.41], [-3.06, -0.48, 36.41], [-9.56, -10.55, 36.41], [-4.41, -2.97, 36.41], [-5.02, -1.07, 35.2], [-1.1, -1.07, 35.2], [-3.09, -1.68, 33.99], [-6.95, -0.47, 34.0], [-5.65, -2.94, 33.99], [-8.31, -10.59, 34.0], [-1.1, -1.08, 32.9], [-5.01, -1.08, 32.65], [-7.03, -1.66, 31.57], [-3.0, -0.48, 31.55], [-9.56, -10.52, 31.61], [-4.39, -3.02, 31.57], [-5.0, -1.11, 30.52], [-1.06, -1.04, 30.19], [-3.0, -1.65, 29.05], [-6.82, -0.42, 29.19], [-5.71, -2.87, 29.18], [-8.19, -10.74, 29.27], [-8.94, -4.86, 39.5], [-5.02, -4.86, 39.5], [-6.98, -5.46, 38.79], [-3.06, -4.26, 38.79], [-9.57, -6.76, 38.77], [-8.31, -2.96, 38.77], [-5.02, -4.86, 37.62], [-8.94, -4.86, 37.62], [-3.06, -5.45, 36.41], [-6.98, -4.27, 36.41], [-1.72, -2.96, 36.41], [-8.32, -6.76, 36.41], [-8.94, -4.86, 35.2], [-5.02, -4.86, 35.2], [-7.01, -5.46, 34.02], [-3.04, -4.25, 34.0], [-9.58, -6.73, 34.01], [-8.32, -2.99, 33.99], [-5.03, -4.85, 32.91], [-8.95, -4.85, 32.66], [-3.12, -5.45, 31.6], [-6.93, -4.24, 31.62], [-1.74, -2.91, 31.54], [-8.33, -6.8, 31.6], [-8.93, -4.85, 30.52], [-5.08, -4.86, 30.2], [-7.06, -5.44, 29.23], [-3.06, -4.36, 29.28], [-9.65, -6.66, 29.23], [-8.26, -3.01, 29.21], [-5.02, -8.65, 39.5], [-8.94, -8.65, 39.5], [-10.9, -9.25, 38.79], [-6.98, -8.06, 38.79], [-5.65, -10.55, 38.77], [-4.39, -6.76, 38.77], [-8.94, -8.65, 37.62], [-5.02, -8.65, 37.62], [-6.98, -9.25, 36.41], [-3.06, -8.06, 36.41], [-5.64, -6.76, 36.41], [-4.41, -10.55, 36.41], [-5.02, -8.65, 35.2], [-8.94, -8.65, 35.2], [-10.93, -9.27, 34.01], [-6.97, -8.04, 34.01], [-5.65, -10.53, 34.01], [-4.4, -6.77, 34.01], [-8.95, -8.66, 32.91], [-5.02, -8.65, 32.68], [-7.02, -9.27, 31.63], [-3.02, -8.03, 31.62], [-5.69, -6.7, 31.61], [-4.38, -10.59, 31.64], [-5.02, -8.64, 30.61], [-8.89, -8.7, 30.26], [-10.91, -9.35, 29.4], [-6.91, -8.03, 29.29], [-5.64, -10.44, 29.31], [-4.43, -6.83, 29.28]], "largest_force_eV_per_A": 0.068}, "notes_on_the_results": {"warnings": ["La₂TiO₅'s bare levels, and so the dipole, are those of its partly filled plane, and may be far from a real surface's. So may the line-up, where the crystals hardly bond.", "The joined cell has rearranged, moving an atom of O in La₂TiO₅ by 2.1 Å, and another search could end elsewhere.", "Alone, the slab of La₂TiO₅ has rearranged, moving an atom of O by 2.1 Å. Its bare levels are that slab's, and the work is measured against it."]}, "run_times": ["structure search with the learned potential PET-MAD and D3 (218 atoms): 491 s on 16 vCPUs (Intel Xeon).", "r²SCAN+rVV10 potentials and edges of a bulk crystal in our DFT code (32 atoms): 9 s on 16 vCPUs (AMD EPYC).", "HSE06 band edges of a bulk crystal in our DFT code (32 atoms): 17 s on 60 vCPUs (AMD EPYC).", "r²SCAN+rVV10 relaxation of a slab in our DFT code, 7 runs (90 to 218 atoms): 52 to 1,048 s each on 16 vCPUs (AMD EPYC).", "r²SCAN+rVV10 single point of a slab in our DFT code, 3 runs (218 atoms): 271 to 481 s each on 60 vCPUs (AMD EPYC, Intel Xeon).", "r²SCAN+rVV10 single point of a slab in our DFT code, 4 runs (90 to 128 atoms): 62 to 329 s each on 16 vCPUs (AMD EPYC, Intel Xeon)."]}